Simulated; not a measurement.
{"material": "R-3c Al₂O₃(0001) on Cmm2 V₂MoO₈(010)", "family": "junctions of semiconductors and insulators", "design": {"substrate": "V2MoO8", "film": "Al2O3", "fit": 1}, "method": "One abrupt interface between two stoichiometric slabs in vacuum, at 0 K, with the film strained to the substrate. Indices are on the axes of each space group's standard setting. Each crystal was relaxed beforehand in r²SCAN+rVV10 in VASP. The learned potential PET-MAD ranked its faces and endings, and with D3 chose the arrangement, and but for magnetic metals and some other magnets set the film's thinning and inner displacements and each slab's far face, which DFT holds as they are. r²SCAN+rVV10 in our DFT code (PAW, 480 eV, dipole correction) relaxed up to 6 Å on each side of the interface, and the same atoms of each slab alone, for up to three pairs of endings. The values are those of the pair with the highest work of separation less the cost of its two cuts, which is the potential's less what the bare slabs gain in DFT. Band edges are those of the unstrained bulk crystals in HSE06, plus any spin–orbit shift from r²SCAN in VASP, lined up by the atoms' potentials in each slab's middle, and followed to the interface along any field there.", "check_against_measurements": {"summary": "The valence offsets were compared with published measurements on 103 pairs, whatever face was measured, and the conduction offsets on 40, many of them derived from measured gaps. They were 0.91 and 0.93 eV off (root mean square). Half of the valence offsets were within 0.38 eV, but 19 missed by over 1 eV, and the worst by 3.9 eV. Sorted afterwards, those with a face that is said to be made neutral by a partly filled plane, or with a warning of a field, did no better than predicting no change, and those with a gap of over 6 eV were about 1.2 eV off. The work and the dipole are unchecked. About a fifth of the library was added after this comparison: most of its magnets, ordered alloys and semimetals, every crystal of over 24 atoms, and those with Pr, Nd or a noble gas.", "properties": {"valence offset": {"bar": "missed, with a mean error in a change of 0.92 eV, against a bar of 0.35 and 1.76 for predicting no change", "least_change_taken_as_resolved": "0.95 eV"}, "conduction offset": {"bar": "missed, with a mean error in a change of 0.70 eV, against a bar of 0.35 and 1.42 for predicting no change", "least_change_taken_as_resolved": "0.95 eV"}}}, "known_limit": "Our DFT code often warns that a k-mesh, which is shifted off Γ, lacks the crystal's symmetry. For 107 bulk crystals with that warning, the HSE06 gaps were within 0.1 eV of VASP's. Its effect on the slabs is untested.", "warnings": ["Nothing tests how far the two crystals would react in time, or whether this interface could be grown. Other faces, endings or oxygen contents can give very different values."], "caution": "Some of these results are doubtful; see the notes after them.", "substrate": {"formula": "V2MoO8", "space_group": "Cmm2", "lattice_lengths_A": [3.654, 19.198, 3.999], "face": "(010)", "cells_in_the_ending": 1, "outer_planes_before_relaxing": "O, VO at 0.4 Å, O at 2.1 Å", "on_the_relaxed_bare_face": "each element's outermost atom lies at a depth of 0.0 Å for O, 1.1 Å for V and 4.6 Å for Mo", "hse06_gap_eV": 1.95, "r2scan_rvv10_gap_without_spin_orbit_coupling_eV": 1.01, "spin_orbit_coupling_included": true, "bare_ionisation_energy_eV": 8.86, "bare_electron_affinity_eV": 6.92}, "film": {"formula": "Al2O3", "space_group": "R-3c", "lattice_lengths_A": [4.749, 4.749, 12.952], "face": "(0001)", "cells_in_the_ending": 1, "outer_planes_before_relaxing": "Al, O₃ at 0.8 Å, Al at 1.7 Å, Al at 2.2 Å", "on_the_relaxed_bare_face": "each element's outermost atom lies at a depth of 0.0 Å for Al and 0.1 Å for O", "note": "The lattice lengths are the unstrained crystal's, and the bare levels the strained film's.", "hse06_gap_eV": 8.2, "r2scan_rvv10_gap_without_spin_orbit_coupling_eV": 7.18, "spin_orbit_coupling_included": false, "bare_ionisation_energy_eV": 7.58, "bare_electron_affinity_eV": -0.61}, "fit": "3 cells of Al₂O₃(0001) on 4 of V₂MoO₈(010), with [1-100] along [001], in 58.5 Å² and 252 atoms; the film is strained by +2.6% and −2.8% in the plane and +0.2% along its normal", "values": {"valence_offset_eV": 0.66, "conduction_offset_eV": 6.91, "work_of_separation_J_per_m2": 1.04, "shortest_distance_across_A": 1.82, "interface_dipole_eV": -0.62, "alignment": "staggered (type II), with the lower conduction edge in V₂MoO₈ and the higher valence edge in Al₂O₃"}, "standard_errors": {"valence_offset_eV": 0.2, "conduction_offset_eV": 0.2, "interface_dipole_eV": 0.2}, "definitions": {"valence_offset_eV": "The film's valence edge less the substrate's.", "conduction_offset_eV": "The film's conduction edge less the substrate's.", "work_of_separation_J_per_m2": "The energy to part the interface into two relaxed slabs, with the film still strained.", "shortest_distance_across_A": "The shortest distance between an atom of the substrate and one of the film.", "interface_dipole_eV": "How far joining raises the film's levels against the substrate's, from where a common vacuum level puts them.", "standard_errors": "Rough allowances for tied endings, a field in a slab, charge in r²SCAN's bands or a semimetal's gap on the k-mesh. They aren't statistical, and leave out the method's own error."}, "search": ["the learned potential PET-MAD, with D3's dispersion, relaxed 32 placings, and has a work of separation of 1.31 J/m² for this one", "V₂MoO₈ ends, before relaxing and in one cell of its face, in O, VO at 0.4 Å, O at 2.1 Å", "Al₂O₃ ends, before relaxing and in one cell of its face, in Al, O₃ at 0.8 Å, Al at 1.7 Å, Al at 2.2 Å"], "other_endings": [], "bonding": "shortest distance across 1.82 Å (Al–O, the film's atom first); contacts within 1.17 times their covalent radii and 0.7 Å of both atoms' shortest: Al–O 5.1 per nm² at 1.82–1.94 Å", "structure": {"cell_A": [[0.0, 7.998, 0.0], [-7.308, -3.999, 0.0], [0.0, 0.0, 60.48]], "symbols": "O V O O Mo O O O O V O O V O O Mo O O O O V O O V O O Mo O O O O V O O V O O Mo O O O O V O O V O O Mo O O O O V O O V O O Mo O O O O V O O V O O Mo O O O O V O O V O O Mo O O O O V O O V O O Mo O O O O V O O V O O Mo O O O O V O O V O O Mo O O O O V O O V O O Mo O O O O V O Al O O O Al Al O O O Al Al O O O Al Al O O O Al Al O O O Al Al O O O Al Al O O O Al Al O O O Al Al O O O Al Al O O O Al Al O O O Al Al O O O Al Al O O O Al Al O O O Al Al O O O Al Al O O O Al Al O O O Al Al O O O Al Al O O O Al Al O O O Al Al O O O Al Al O O O Al Al O O O Al Al O O O Al", "substrate_atoms": 132, "positions_from_the_learned_potential_A": [[-1.95, 3.45, 7.53], [-7.24, -0.22, 7.93], [-3.72, 1.37, 7.69], [-3.66, 3.6, 9.66], [-3.78, 3.91, 11.53], [-3.74, 1.61, 11.54], [-1.88, 3.53, 11.54], [-0.0, 3.6, 13.4], [-3.65, 1.58, 15.13], [-3.65, 3.97, 15.13], [-1.83, 3.65, 15.54], [-3.65, 3.65, 17.11], [-1.83, 3.97, 17.51], [-1.83, 1.58, 17.52], [-1.83, 3.6, 19.25], [-1.83, 3.9, 21.12], [-1.83, 1.6, 21.12], [-3.65, 3.53, 21.12], [-1.83, 3.6, 23.0], [-1.83, 1.58, 24.72], [-1.83, 3.97, 24.73], [-3.65, 3.65, 25.13], [-1.83, 3.65, 26.71], [-0.0, 3.97, 27.11], [-3.65, 1.58, 27.12], [-3.65, 3.6, 28.85], [-3.71, 3.88, 30.68], [-3.64, 1.58, 30.72], [-1.87, 3.5, 30.79], [-0.11, 3.66, 32.67], [-3.21, 0.15, 35.3], [-3.84, 3.87, 34.33], [-2.88, 2.79, 34.92], [-1.95, -0.55, 7.53], [-7.24, 3.78, 7.93], [-3.72, 5.37, 7.69], [-3.66, -0.4, 9.66], [-3.78, -0.09, 11.53], [-3.74, 5.61, 11.54], [-1.88, -0.47, 11.54], [-0.0, 7.6, 13.4], [-3.65, 5.58, 15.13], [-3.65, -0.03, 15.13], [-1.83, -0.35, 15.54], [-3.65, -0.35, 17.11], [-1.83, -0.03, 17.51], [-1.83, 5.58, 17.52], [-1.83, -0.39, 19.25], [-1.83, -0.1, 21.12], [-1.83, 5.6, 21.12], [-3.65, -0.46, 21.12], [-1.83, -0.39, 23.0], [-1.83, 5.58, 24.72], [-1.83, -0.03, 24.73], [-3.65, -0.35, 25.13], [-1.83, -0.35, 26.71], [-0.0, 7.97, 27.11], [-3.65, 5.58, 27.12], [-3.65, -0.39, 28.85], [-3.67, -0.12, 30.68], [-3.7, 5.58, 30.73], [-1.81, -0.48, 30.78], [-7.05, 3.55, 32.6], [-3.08, 5.46, 34.52], [-3.76, -0.95, 34.24], [-0.78, 6.8, 34.93], [-5.6, -0.55, 7.53], [-3.59, -0.22, 7.93], [-0.07, 1.37, 7.69], [-0.0, 3.6, 9.66], [-0.13, 3.91, 11.53], [-0.09, 1.61, 11.54], [-5.54, -0.47, 11.54], [-3.65, -0.39, 13.4], [-7.31, -2.42, 15.13], [-7.31, -0.03, 15.13], [-5.48, -0.35, 15.54], [-7.31, -0.35, 17.11], [-5.48, -0.03, 17.51], [-5.48, -2.42, 17.52], [-5.48, -0.39, 19.25], [-5.48, -0.1, 21.12], [-5.48, -2.4, 21.12], [-7.31, -0.46, 21.12], [-5.48, -0.39, 23.0], [-5.48, -2.42, 24.72], [-5.48, -0.03, 24.73], [-7.31, -0.35, 25.13], [-5.48, -0.35, 26.71], [-3.65, -0.03, 27.11], [-7.31, -2.42, 27.12], [-7.31, -0.39, 28.85], [-0.06, 3.88, 30.67], [-7.29, -2.42, 30.76], [-5.5, -0.43, 30.83], [-3.54, -0.39, 32.65], [-0.58, 1.45, 34.44], [-7.21, -0.95, 34.23], [-5.48, -1.17, 34.44], [-5.6, 3.45, 7.53], [-3.59, 3.78, 7.93], [-0.07, 5.37, 7.69], [-0.0, 7.6, 9.66], [-0.13, 7.91, 11.53], [-0.09, 5.61, 11.54], [-5.54, 3.53, 11.54], [-3.65, 3.6, 13.4], [-7.31, 1.58, 15.13], [-7.31, 3.97, 15.13], [-5.48, 3.65, 15.54], [-7.31, 3.65, 17.11], [-5.48, 3.97, 17.51], [-5.48, 1.58, 17.52], [-5.48, 3.6, 19.25], [-5.48, 3.9, 21.12], [-5.48, 1.6, 21.12], [-7.31, 3.53, 21.12], [-5.48, 3.6, 23.0], [-5.48, 1.58, 24.72], [-5.48, 3.97, 24.73], [-7.31, 3.65, 25.13], [-5.48, 3.65, 26.71], [-3.65, 3.97, 27.11], [-7.31, 1.58, 27.12], [-7.31, 3.6, 28.85], [-0.01, 7.88, 30.68], [-0.07, 5.58, 30.69], [-5.49, 3.42, 30.61], [-3.93, 3.62, 32.63], [-0.47, 4.11, 35.32], [-7.13, 3.86, 34.29], [-5.5, 3.88, 35.19], [-5.65, 4.19, 52.95], [-0.02, 0.15, 52.77], [-4.77, -2.38, 52.75], [-7.14, -1.2, 52.77], [-0.74, 1.54, 51.88], [-3.17, 2.85, 51.62], [-1.47, 0.27, 50.6], [-1.46, 2.78, 50.62], [-6.51, -2.48, 50.63], [-5.58, 4.21, 49.74], [-0.73, 1.5, 49.28], [-4.85, -2.58, 48.44], [-4.85, 2.95, 48.42], [-7.08, -3.82, 48.43], [-5.6, -1.13, 47.59], [-5.58, 4.16, 47.11], [-6.33, -2.39, 46.26], [-3.89, 4.08, 46.28], [-1.66, 2.85, 46.27], [-0.71, 1.53, 45.43], [-0.72, 6.83, 44.95], [-7.28, -1.25, 44.12], [-7.28, -3.72, 44.1], [-2.2, 1.52, 44.11], [-5.6, 4.2, 43.26], [-0.71, 1.5, 42.79], [-6.33, 2.95, 41.93], [-6.33, -2.58, 41.95], [-4.1, 4.18, 41.94], [-5.59, -1.14, 41.06], [-5.6, 4.16, 40.59], [-7.28, -3.9, 39.79], [-4.84, -2.4, 39.76], [-7.09, -1.19, 39.77], [-0.69, 1.52, 38.73], [-0.7, 6.82, 38.48], [-1.45, 0.22, 37.64], [-1.51, 2.77, 37.67], [-6.45, -2.47, 37.56], [-5.54, 4.12, 37.13], [-0.77, 4.19, 52.95], [-2.46, 4.15, 52.77], [-7.21, 1.62, 52.75], [-2.27, -1.2, 52.77], [-3.18, 5.53, 51.88], [-5.61, -1.15, 51.62], [-3.9, 4.27, 50.6], [-3.9, -1.22, 50.62], [-1.64, 5.52, 50.63], [-0.71, 4.21, 49.74], [-3.16, 5.5, 49.28], [-7.28, 1.42, 48.44], [-7.28, -1.05, 48.42], [-2.2, 4.18, 48.43], [-0.72, 6.87, 47.59], [-0.71, 4.16, 47.11], [-1.46, 5.61, 46.26], [-6.33, 0.08, 46.28], [-4.1, -1.15, 46.27], [-3.15, 5.53, 45.43], [-3.16, 2.83, 44.95], [-2.41, -1.25, 44.12], [-2.41, 4.28, 44.1], [-4.64, -2.48, 44.11], [-0.72, 4.2, 43.26], [-3.14, 5.5, 42.79], [-1.46, 2.95, 41.93], [-1.46, 5.42, 41.95], [-6.54, 0.18, 41.94], [-0.72, 6.86, 41.06], [-0.73, 4.15, 40.59], [-2.42, 4.1, 39.79], [-7.28, 1.61, 39.79], [-2.22, -1.17, 39.78], [-3.13, 5.52, 38.73], [-3.12, 2.82, 38.48], [-3.88, 4.21, 37.6], [-3.95, -1.23, 37.64], [-1.6, 5.53, 37.64], [-0.66, 4.18, 37.14], [-3.21, 0.19, 52.95], [-4.89, 0.15, 52.77], [-2.34, 1.62, 52.75], [-4.7, 2.8, 52.77], [-5.61, 1.54, 51.88], [-0.74, 6.85, 51.62], [-6.34, 0.27, 50.6], [-6.33, 2.78, 50.62], [-4.07, 1.52, 50.63], [-3.15, 0.21, 49.74], [-5.6, 1.5, 49.28], [-2.41, 1.42, 48.44], [-2.41, -1.05, 48.42], [-4.64, 0.18, 48.43], [-3.16, 2.87, 47.59], [-3.14, 0.17, 47.11], [-3.89, 1.61, 46.26], [-1.46, 0.08, 46.28], [-6.54, 2.85, 46.27], [-5.58, 1.53, 45.43], [-5.6, -1.17, 44.95], [-4.85, 2.75, 44.12], [-4.85, 0.28, 44.1], [-7.08, 1.52, 44.11], [-3.16, 0.2, 43.26], [-5.58, 1.5, 42.79], [-3.89, -1.05, 41.93], [-3.89, 1.42, 41.95], [-1.66, 0.18, 41.94], [-3.15, 2.86, 41.06], [-3.16, 0.16, 40.59], [-4.84, 0.09, 39.8], [-2.4, 1.61, 39.78], [-4.66, 2.83, 39.78], [-5.57, 1.51, 38.75], [-5.56, -1.19, 38.46], [-6.32, 0.21, 37.66], [-6.41, 2.75, 37.66], [-4.04, 1.54, 37.64], [-3.1, 0.19, 37.14]], "relaxed_positions_A": [[-1.95, 3.45, 7.53], [-7.24, -0.22, 7.93], [-3.72, 1.37, 7.69], [-3.66, 3.6, 9.66], [-3.78, 3.91, 11.53], [-3.74, 1.61, 11.54], [-1.88, 3.53, 11.54], [0.0, 3.6, 13.4], [-3.65, 1.58, 15.13], [-3.65, 3.97, 15.13], [-1.83, 3.65, 15.54], [-3.65, 3.65, 17.11], [-1.83, 3.97, 17.51], [-1.83, 1.58, 17.52], [-1.83, 3.6, 19.25], [-1.83, 3.9, 21.12], [-1.83, 1.6, 21.12], [-3.65, 3.53, 21.12], [-1.83, 3.6, 23.0], [-1.83, 1.58, 24.72], [-1.83, 3.97, 24.73], [-3.65, 3.65, 25.13], [-1.83, 3.65, 26.71], [0.0, 3.97, 27.11], [-3.65, 1.58, 27.12], [-3.65, 3.6, 28.85], [-3.68, 3.87, 30.7], [-3.64, 1.57, 30.74], [-1.86, 3.5, 30.79], [-0.11, 3.64, 32.67], [-3.2, 0.17, 35.3], [-3.84, 3.86, 34.35], [-2.89, 2.78, 34.97], [-1.95, -0.55, 7.53], [-7.24, 3.78, 7.93], [-3.72, 5.37, 7.69], [-3.66, -0.4, 9.66], [-3.78, -0.09, 11.53], [-3.74, 5.61, 11.54], [-1.88, -0.47, 11.54], [0.0, 7.6, 13.4], [-3.65, 5.58, 15.13], [-3.65, -0.03, 15.13], [-1.83, -0.35, 15.54], [-3.65, -0.35, 17.11], [-1.83, -0.03, 17.51], [-1.83, 5.58, 17.52], [-1.83, -0.39, 19.25], [-1.83, -0.1, 21.12], [-1.83, 5.6, 21.12], [-3.65, -0.46, 21.12], [-1.83, -0.39, 23.0], [-1.83, 5.58, 24.72], [-1.83, -0.03, 24.73], [-3.65, -0.35, 25.13], [-1.83, -0.35, 26.71], [0.0, 7.97, 27.11], [-3.65, 5.58, 27.12], [-3.65, -0.39, 28.85], [-3.66, -0.13, 30.69], [-3.67, 5.57, 30.75], [-1.8, -0.49, 30.78], [-7.07, 3.5, 32.62], [-3.09, 5.46, 34.53], [-3.76, -0.95, 34.25], [-0.78, 6.8, 34.98], [-5.6, -0.55, 7.53], [-3.59, -0.22, 7.93], [-0.07, 1.37, 7.69], [-0.0, 3.6, 9.66], [-0.13, 3.91, 11.53], [-0.09, 1.61, 11.54], [-5.54, -0.47, 11.54], [-3.65, -0.39, 13.4], [-7.31, -2.42, 15.13], [-7.31, -0.03, 15.13], [-5.48, -0.35, 15.54], [-7.31, -0.35, 17.11], [-5.48, -0.03, 17.51], [-5.48, -2.42, 17.52], [-5.48, -0.39, 19.25], [-5.48, -0.1, 21.12], [-5.48, -2.4, 21.12], [-7.31, -0.46, 21.12], [-5.48, -0.39, 23.0], [-5.48, -2.42, 24.72], [-5.48, -0.03, 24.73], [-7.31, -0.35, 25.13], [-5.48, -0.35, 26.71], [-3.65, -0.03, 27.11], [-7.31, -2.42, 27.12], [-7.31, -0.39, 28.85], [-0.03, 3.87, 30.68], [-7.29, -2.43, 30.77], [-5.49, -0.45, 30.82], [-3.54, -0.41, 32.67], [-0.57, 1.45, 34.44], [-7.21, -0.96, 34.23], [-5.49, -1.15, 34.45], [-5.6, 3.45, 7.53], [-3.59, 3.78, 7.93], [-0.07, 5.37, 7.69], [-0.0, 7.6, 9.66], [-0.13, 7.91, 11.53], [-0.09, 5.61, 11.54], [-5.54, 3.53, 11.54], [-3.65, 3.6, 13.4], [-7.31, 1.58, 15.13], [-7.31, 3.97, 15.13], [-5.48, 3.65, 15.54], [-7.31, 3.65, 17.11], [-5.48, 3.97, 17.51], [-5.48, 1.58, 17.52], [-5.48, 3.6, 19.25], [-5.48, 3.9, 21.12], [-5.48, 1.6, 21.12], [-7.31, 3.53, 21.12], [-5.48, 3.6, 23.0], [-5.48, 1.58, 24.72], [-5.48, 3.97, 24.73], [-7.31, 3.65, 25.13], [-5.48, 3.65, 26.71], [-3.65, 3.97, 27.11], [-7.31, 1.58, 27.12], [-7.31, 3.6, 28.85], [0.0, 7.86, 30.69], [-0.03, 5.57, 30.7], [-5.48, 3.45, 30.64], [-3.91, 3.58, 32.65], [-0.48, 4.13, 35.31], [-7.14, 3.84, 34.3], [-5.51, 3.88, 35.18], [-5.64, 4.19, 52.95], [-0.01, 0.15, 52.76], [-4.76, -2.38, 52.74], [-7.13, -1.2, 52.77], [-0.73, 1.53, 51.87], [-3.16, 2.85, 51.61], [-1.46, 0.27, 50.59], [-1.45, 2.78, 50.62], [-6.5, -2.48, 50.62], [-5.58, 4.21, 49.73], [-0.72, 1.5, 49.28], [-4.84, -2.58, 48.44], [-4.84, 2.95, 48.42], [-7.07, -3.82, 48.43], [-5.59, -1.14, 47.59], [-5.57, 4.16, 47.11], [-6.32, -2.39, 46.26], [-3.89, 4.08, 46.28], [-1.66, 2.85, 46.27], [-0.7, 1.53, 45.42], [-0.71, 6.83, 44.94], [-7.28, -1.25, 44.11], [-7.27, -3.72, 44.09], [-2.19, 1.51, 44.1], [-5.59, 4.2, 43.26], [-0.7, 1.5, 42.78], [-6.32, 2.94, 41.93], [-6.32, -2.59, 41.95], [-4.09, 4.18, 41.94], [-5.57, -1.14, 41.09], [-5.59, 4.15, 40.61], [-7.27, -3.9, 39.78], [-4.83, -2.41, 39.75], [-7.08, -1.19, 39.76], [-0.7, 1.51, 38.73], [-0.7, 6.82, 38.5], [-1.45, 0.21, 37.63], [-1.52, 2.77, 37.65], [-6.46, -2.48, 37.55], [-5.54, 4.12, 37.11], [-0.76, 4.19, 52.95], [-2.45, 4.15, 52.76], [-7.2, 1.62, 52.74], [-2.26, -1.2, 52.77], [-3.17, 5.53, 51.87], [-5.6, -1.15, 51.61], [-3.89, 4.27, 50.59], [-3.89, -1.22, 50.62], [-1.63, 5.52, 50.62], [-0.7, 4.21, 49.73], [-3.15, 5.5, 49.28], [-7.28, 1.41, 48.44], [-7.27, -1.05, 48.42], [-2.19, 4.18, 48.43], [-0.71, 6.86, 47.59], [-0.7, 4.16, 47.11], [-1.45, 5.61, 46.26], [-6.32, 0.08, 46.28], [-4.09, -1.15, 46.27], [-3.14, 5.53, 45.42], [-3.15, 2.83, 44.94], [-2.4, -1.25, 44.11], [-2.4, 4.28, 44.09], [-4.63, -2.49, 44.1], [-0.71, 4.2, 43.26], [-3.14, 5.5, 42.78], [-1.45, 2.94, 41.93], [-1.45, 5.41, 41.95], [-6.53, 0.18, 41.94], [-0.7, 6.86, 41.1], [-0.72, 4.15, 40.61], [-2.41, 4.09, 39.78], [-7.27, 1.6, 39.78], [-2.21, -1.17, 39.76], [-3.14, 5.52, 38.73], [-3.13, 2.82, 38.49], [-3.88, 4.2, 37.58], [-3.96, -1.23, 37.62], [-1.6, 5.54, 37.63], [-0.67, 4.18, 37.13], [-3.2, 0.19, 52.95], [-4.88, 0.15, 52.76], [-2.33, 1.62, 52.74], [-4.7, 2.8, 52.77], [-5.61, 1.53, 51.87], [-0.73, 6.85, 51.61], [-6.33, 0.27, 50.59], [-6.32, 2.78, 50.62], [-4.07, 1.52, 50.62], [-3.14, 0.21, 49.73], [-5.59, 1.5, 49.28], [-2.4, 1.41, 48.44], [-2.4, -1.05, 48.42], [-4.63, 0.18, 48.43], [-3.15, 2.86, 47.59], [-3.14, 0.16, 47.11], [-3.88, 1.61, 46.26], [-1.45, 0.08, 46.28], [-6.53, 2.85, 46.27], [-5.57, 1.53, 45.42], [-5.59, -1.17, 44.94], [-4.84, 2.75, 44.11], [-4.84, 0.28, 44.09], [-7.07, 1.51, 44.1], [-3.15, 0.2, 43.26], [-5.57, 1.5, 42.78], [-3.88, -1.05, 41.93], [-3.89, 1.41, 41.95], [-1.66, 0.18, 41.94], [-3.14, 2.86, 41.09], [-3.15, 0.16, 40.61], [-4.84, 0.08, 39.79], [-2.39, 1.6, 39.77], [-4.65, 2.83, 39.77], [-5.57, 1.51, 38.76], [-5.56, -1.2, 38.47], [-6.33, 0.2, 37.66], [-6.41, 2.75, 37.65], [-4.04, 1.54, 37.63], [-3.1, 0.19, 37.12]], "largest_force_eV_per_A": 0.06}, "notes_on_the_results": {"warnings": ["Alone, the slab of V₂MoO₈ has states deep in its gap, as a face that isn't fully reconstructed does. Its bare levels, the dipole and the work may therefore be far from a real surface's, and so may the line-up where the crystals hardly bond.", "In r²SCAN's narrower gaps the two crystals' bands overlap, so charge that passes between them may make the offsets too small.", "The joined cell has rearranged, moving an atom of O in V₂MoO₈ by 1.8 Å, and another search could end elsewhere.", "Alone, the slab of V₂MoO₈ has rearranged, moving an atom of O by 2.2 Å. Its bare levels are that slab's, and the work is measured against it."]}, "run_times": ["structure search with the learned potential PET-MAD and D3 (252 atoms): 1,119 s on 16 vCPUs (AMD EPYC).", "r²SCAN+rVV10 potentials and edges of a bulk crystal in our DFT code, 2 runs (10 to 11 atoms): 8 to 14 s each on 16 vCPUs (AMD EPYC, Intel Xeon).", "HSE06 band edges of a bulk crystal in our DFT code, 2 runs (10 to 11 atoms): 19 to 20 s each on 16 vCPUs (Intel Xeon).", "r²SCAN+rVV10 relaxation of a slab in our DFT code, 3 runs (120 to 252 atoms): 38 to 391 s each on 16 vCPUs (AMD EPYC, Intel Xeon).", "r²SCAN+rVV10 single point of a slab in our DFT code (252 atoms): 506 s on 60 vCPUs (Intel Xeon).", "r²SCAN+rVV10 single point of a slab in our DFT code, 2 runs (120 to 132 atoms): 64 to 153 s each on 16 vCPUs (AMD EPYC, Intel Xeon)."]}